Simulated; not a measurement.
{"material": "P2/c ScNbO₄(010) on R-3m MgCN₂(01-12)", "family": "junctions of semiconductors and insulators", "design": {"substrate": "MgCN2", "film": "ScNbO4", "fit": 1}, "method": "One abrupt interface between two stoichiometric slabs in vacuum, at 0 K, with the film strained to the substrate. Indices are on the axes of each space group's standard setting. Each crystal was relaxed beforehand in r²SCAN+rVV10 in VASP. The learned potential PET-MAD ranked its faces and endings, and with D3 chose the arrangement, and but for magnetic metals and some other magnets set the film's thinning and inner displacements and each slab's far face, which DFT holds as they are. r²SCAN+rVV10 in our DFT code (PAW, 480 eV, dipole correction) relaxed up to 6 Å on each side of the interface, and the same atoms of each slab alone, for up to three pairs of endings. The values are those of the pair with the highest work of separation less the cost of its two cuts, which is the potential's less what the bare slabs gain in DFT. Band edges are those of the unstrained bulk crystals in HSE06, plus any spin–orbit shift from r²SCAN in VASP, lined up by the atoms' potentials in each slab's middle, and followed to the interface along any field there.", "check_against_measurements": {"summary": "The valence offsets were compared with published measurements on 103 pairs, whatever face was measured, and the conduction offsets on 40, many of them derived from measured gaps. They were 0.91 and 0.93 eV off (root mean square). Half of the valence offsets were within 0.38 eV, but 19 missed by over 1 eV, and the worst by 3.9 eV. Sorted afterwards, those with a face that is said to be made neutral by a partly filled plane, or with a warning of a field, did no better than predicting no change, and those with a gap of over 6 eV were about 1.2 eV off. The work and the dipole are unchecked. About a fifth of the library was added after this comparison: most of its magnets, ordered alloys and semimetals, every crystal of over 24 atoms, and those with Pr, Nd or a noble gas.", "properties": {"valence offset": {"bar": "missed, with a mean error in a change of 0.92 eV, against a bar of 0.35 and 1.76 for predicting no change", "least_change_taken_as_resolved": "0.95 eV"}, "conduction offset": {"bar": "missed, with a mean error in a change of 0.70 eV, against a bar of 0.35 and 1.42 for predicting no change", "least_change_taken_as_resolved": "0.95 eV"}}}, "known_limit": "Our DFT code often warns that a k-mesh, which is shifted off Γ, lacks the crystal's symmetry. For 107 bulk crystals with that warning, the HSE06 gaps were within 0.1 eV of VASP's. Its effect on the slabs is untested.", "warnings": ["Nothing tests how far the two crystals would react in time, or whether this interface could be grown. Other faces, endings or oxygen contents can give very different values."], "substrate": {"formula": "MgCN2", "space_group": "R-3m", "lattice_lengths_A": [3.243, 3.243, 14.116], "face": "(01-12)", "cells_in_the_ending": 1, "outer_planes_before_relaxing": "N, MgC at 0.5 Å, N at 0.9 Å, N at 2.6 Å", "on_the_relaxed_bare_face": "each element's outermost atom lies at a depth of 0.0 Å for N, 0.3 Å for C and 0.5 Å for Mg", "hse06_gap_eV": 5.03, "r2scan_rvv10_gap_without_spin_orbit_coupling_eV": 4.21, "spin_orbit_coupling_included": false, "bare_ionisation_energy_eV": 6.16, "bare_electron_affinity_eV": 1.13}, "film": {"formula": "ScNbO4", "space_group": "P2/c", "lattice_lengths_A": [4.818, 5.673, 5.089], "face": "(010)", "cells_in_the_ending": 1, "outer_planes_before_relaxing": "O₂, Sc at 0.4 Å, Nb at 1.2 Å, O₂ at 1.6 Å", "on_the_relaxed_bare_face": "each element's outermost atom lies at a depth of 0.0 Å for O, 0.6 Å for Sc and 1.1 Å for Nb", "note": "The lattice lengths are the unstrained crystal's, and the bare levels the strained film's.", "hse06_gap_eV": 5.14, "r2scan_rvv10_gap_without_spin_orbit_coupling_eV": 4.0, "spin_orbit_coupling_included": true, "bare_ionisation_energy_eV": 7.94, "bare_electron_affinity_eV": 2.8}, "fit": "2 cells of ScNbO₄(010) on 3 of MgCN₂(01-12), with [001] along [01-1-1], in 49.3 Å² and 180 atoms; the film is strained by +1.5% and −1.0% in the plane and −0.2% along its normal", "values": {"valence_offset_eV": -1.54, "conduction_offset_eV": -1.43, "work_of_separation_J_per_m2": 1.01, "shortest_distance_across_A": 2.13, "interface_dipole_eV": 0.24, "alignment": "staggered (type II), with the lower conduction edge in ScNbO₄ and the higher valence edge in MgCN₂"}, "standard_errors": {}, "definitions": {"valence_offset_eV": "The film's valence edge less the substrate's.", "conduction_offset_eV": "The film's conduction edge less the substrate's.", "work_of_separation_J_per_m2": "The energy to part the interface into two relaxed slabs, with the film still strained.", "shortest_distance_across_A": "The shortest distance between an atom of the substrate and one of the film.", "interface_dipole_eV": "How far joining raises the film's levels against the substrate's, from where a common vacuum level puts them."}, "search": ["the learned potential PET-MAD, with D3's dispersion, relaxed 32 placings, and has a work of separation of 0.99 J/m² for this one", "MgCN₂ ends, before relaxing and in one cell of its face, in N, MgC at 0.5 Å, N at 0.9 Å, N at 2.6 Å", "ScNbO₄ ends, before relaxing and in one cell of its face, in O₂, Sc at 0.4 Å, Nb at 1.2 Å, O₂ at 1.6 Å"], "other_endings": [], "bonding": "shortest distance across 2.13 Å (O–Mg, the film's atom first); contacts within 1.17 times their covalent radii and 0.7 Å of both atoms' shortest: O–Mg 4.1 per nm² at 2.13–2.16 Å, Sc–N 4.1 per nm² at 2.27–2.32 Å", "structure": {"cell_A": [[0.0, 5.064, 0.0], [-9.729, 0.0, 0.0], [0.0, 0.0, 53.76]], "symbols": "N Mg C N N Mg C N N Mg C N N Mg C N N Mg C N N Mg C N N Mg C N N Mg C N N Mg C N N Mg C N N Mg C N N Mg C N N Mg C N N Mg C N N Mg C N N Mg C N N Mg C N N Mg C N N Mg C N N Mg C N N Mg C N O O Sc Nb O O O O Nb Sc O O O O Sc Nb O O O O Nb Sc O O O O Sc Nb O O O O Nb Sc O O O O Sc Nb O O O O Nb Sc O O O O Sc Nb O O O O Nb Sc O O O O Sc Nb O O O O Nb Sc O O O O Sc Nb O O O O Nb Sc O O O O Sc Nb O O O O Nb Sc O O", "substrate_atoms": 84, "positions_from_the_learned_potential_A": [[-4.87, 2.48, 7.07], [-3.24, 3.78, 7.51], [-4.86, 1.31, 7.39], [-4.86, 0.13, 7.76], [-3.24, 3.56, 9.64], [-4.87, 4.95, 10.0], [-6.49, 2.41, 10.05], [-6.49, 1.26, 10.47], [-4.86, 4.58, 12.19], [-6.49, 0.91, 12.64], [-4.86, 3.44, 12.64], [-4.86, 2.3, 13.09], [-3.24, 0.56, 14.79], [-4.86, 1.95, 15.25], [-3.24, 4.48, 15.25], [-6.49, 3.34, 15.7], [-4.86, 1.59, 17.4], [-6.49, 2.99, 17.86], [-4.86, 0.46, 17.86], [-4.86, 4.38, 18.31], [-3.25, 2.65, 20.0], [-4.89, 4.05, 20.45], [-6.49, 1.51, 20.54], [-6.51, 0.39, 21.03], [-4.84, 3.75, 22.62], [-6.44, 0.02, 23.26], [-4.75, 2.62, 23.09], [-4.68, 1.5, 23.56], [-1.62, 2.48, 7.07], [-0.0, 3.78, 7.51], [-1.62, 1.31, 7.39], [-1.62, 0.13, 7.76], [-0.0, 3.56, 9.64], [-1.62, 4.95, 10.0], [-3.24, 2.41, 10.05], [-3.24, 1.26, 10.47], [-1.62, 4.58, 12.19], [-3.24, 0.91, 12.64], [-1.62, 3.44, 12.64], [-1.62, 2.3, 13.09], [-0.0, 0.56, 14.79], [-1.62, 1.95, 15.25], [-0.0, 4.48, 15.25], [-3.24, 3.34, 15.7], [-1.62, 1.59, 17.4], [-3.24, 2.99, 17.86], [-1.62, 0.46, 17.86], [-1.62, 4.38, 18.31], [-9.72, 2.6, 20.02], [-1.6, 4.02, 20.44], [-3.26, 1.5, 20.4], [-3.26, 0.35, 20.81], [-1.66, 3.69, 22.57], [-3.19, 0.03, 22.88], [-1.66, 2.52, 22.95], [-1.65, 1.37, 23.31], [-8.11, 2.48, 7.07], [-6.49, 3.78, 7.51], [-8.11, 1.31, 7.39], [-8.11, 0.13, 7.76], [-6.49, 3.56, 9.64], [-8.11, 4.95, 10.0], [-0.0, 2.41, 10.05], [-0.0, 1.26, 10.47], [-8.11, 4.58, 12.19], [0.0, 0.91, 12.64], [-8.11, 3.44, 12.64], [-8.11, 2.3, 13.09], [-6.49, 0.56, 14.79], [-8.11, 1.95, 15.25], [-6.49, 4.48, 15.25], [-9.73, 3.34, 15.7], [-8.11, 1.59, 17.4], [0.0, 2.99, 17.86], [-8.11, 0.46, 17.86], [-8.11, 4.38, 18.31], [-6.48, 2.62, 20.04], [-8.1, 4.0, 20.52], [-9.71, 1.46, 20.48], [-9.69, 0.33, 20.93], [-8.09, 3.54, 22.71], [-0.1, 4.99, 23.14], [-8.15, 2.43, 23.19], [-8.23, 1.29, 23.68], [-0.68, 2.53, 46.69], [-3.0, 0.54, 46.69], [-9.14, 4.06, 46.08], [-1.84, 1.53, 45.64], [-0.74, 5.06, 45.07], [-2.94, 3.07, 45.06], [-2.91, 0.55, 43.92], [-0.76, 2.52, 43.92], [-1.83, 4.07, 43.41], [-4.27, 1.54, 42.73], [-3.11, 3.25, 42.3], [-0.55, 4.88, 42.3], [-0.54, 2.33, 41.04], [-3.12, 0.74, 41.04], [-9.13, 4.07, 40.65], [-1.83, 1.53, 39.91], [-0.77, 5.01, 39.45], [-2.9, 3.12, 39.44], [-2.89, 0.59, 38.27], [-0.77, 2.48, 38.26], [-1.83, 4.07, 37.8], [-4.26, 1.53, 37.06], [-3.12, 3.27, 36.67], [-0.54, 4.86, 36.67], [-0.54, 2.33, 35.38], [-3.12, 0.74, 35.38], [-9.13, 4.07, 34.99], [-1.83, 1.53, 34.25], [-0.77, 5.01, 33.78], [-2.9, 3.12, 33.78], [-2.89, 0.59, 32.6], [-0.77, 2.48, 32.6], [-1.83, 4.07, 32.13], [-4.26, 1.53, 31.4], [-3.12, 3.27, 31.01], [-0.54, 4.86, 31.01], [-0.55, 2.32, 29.69], [-3.1, 0.73, 29.69], [-9.16, 4.08, 29.34], [-1.83, 1.54, 28.55], [-0.78, 5.02, 28.08], [-2.88, 3.12, 28.11], [-2.91, 0.61, 26.84], [-0.78, 2.45, 26.87], [-1.83, 4.06, 26.4], [-4.33, 1.55, 25.79], [-3.11, 3.25, 25.36], [-0.57, 4.85, 25.24], [-5.55, 2.53, 46.69], [-7.87, 0.54, 46.69], [-4.27, 4.06, 46.08], [-6.71, 1.53, 45.64], [-5.6, 5.06, 45.07], [-7.8, 3.07, 45.06], [-7.77, 0.55, 43.92], [-5.62, 2.52, 43.92], [-6.7, 4.07, 43.41], [-9.13, 1.54, 42.73], [-7.97, 3.25, 42.3], [-5.42, 4.88, 42.3], [-5.41, 2.33, 41.04], [-7.98, 0.74, 41.04], [-4.27, 4.07, 40.65], [-6.7, 1.53, 39.91], [-5.64, 5.01, 39.45], [-7.76, 3.12, 39.44], [-7.76, 0.59, 38.27], [-5.63, 2.48, 38.26], [-6.7, 4.07, 37.8], [-9.13, 1.53, 37.06], [-7.98, 3.27, 36.67], [-5.41, 4.86, 36.67], [-5.41, 2.33, 35.38], [-7.98, 0.74, 35.38], [-4.27, 4.07, 34.99], [-6.7, 1.53, 34.25], [-5.64, 5.01, 33.78], [-7.76, 3.12, 33.78], [-7.76, 0.59, 32.6], [-5.63, 2.48, 32.6], [-6.7, 4.07, 32.13], [-9.13, 1.53, 31.4], [-7.98, 3.27, 31.01], [-5.41, 4.86, 31.01], [-5.39, 2.34, 29.74], [-7.96, 0.71, 29.78], [-4.24, 4.06, 29.33], [-6.7, 1.53, 28.67], [-5.61, 5.04, 28.14], [-7.73, 3.11, 28.26], [-7.81, 0.61, 27.06], [-5.62, 2.47, 26.95], [-6.73, 4.06, 26.56], [-9.1, 1.46, 25.84], [-8.0, 3.22, 25.58], [-5.73, 4.96, 25.26]], "relaxed_positions_A": [[-4.87, 2.48, 7.07], [-3.24, 3.78, 7.51], [-4.86, 1.31, 7.39], [-4.86, 0.13, 7.76], [-3.24, 3.56, 9.64], [-4.87, 4.95, 10.0], [-6.49, 2.41, 10.05], [-6.49, 1.26, 10.47], [-4.86, 4.58, 12.19], [-6.49, 0.91, 12.64], [-4.86, 3.44, 12.64], [-4.86, 2.3, 13.09], [-3.24, 0.56, 14.79], [-4.86, 1.95, 15.25], [-3.24, 4.48, 15.25], [-6.49, 3.34, 15.7], [-4.86, 1.59, 17.4], [-6.49, 2.99, 17.86], [-4.86, 0.46, 17.86], [-4.86, 4.38, 18.31], [-3.25, 2.66, 20.0], [-4.89, 4.05, 20.45], [-6.49, 1.5, 20.53], [-6.51, 0.38, 21.03], [-4.84, 3.76, 22.63], [-6.43, 0.03, 23.27], [-4.75, 2.63, 23.08], [-4.69, 1.49, 23.54], [-1.62, 2.48, 7.07], [-0.0, 3.78, 7.51], [-1.62, 1.31, 7.39], [-1.62, 0.13, 7.76], [-0.0, 3.56, 9.64], [-1.62, 4.95, 10.0], [-3.24, 2.41, 10.05], [-3.24, 1.26, 10.47], [-1.62, 4.58, 12.19], [-3.24, 0.91, 12.64], [-1.62, 3.44, 12.64], [-1.62, 2.3, 13.09], [0.0, 0.56, 14.79], [-1.62, 1.95, 15.25], [0.0, 4.48, 15.25], [-3.24, 3.34, 15.7], [-1.62, 1.59, 17.4], [-3.24, 2.99, 17.86], [-1.62, 0.46, 17.86], [-1.62, 4.38, 18.31], [-9.72, 2.6, 20.03], [-1.6, 4.02, 20.44], [-3.26, 1.51, 20.41], [-3.26, 0.36, 20.81], [-1.66, 3.7, 22.58], [-3.19, 0.04, 22.89], [-1.66, 2.53, 22.96], [-1.65, 1.38, 23.34], [-8.11, 2.48, 7.07], [-6.49, 3.78, 7.51], [-8.11, 1.31, 7.39], [-8.11, 0.13, 7.76], [-6.49, 3.56, 9.64], [-8.11, 4.95, 10.0], [-0.0, 2.41, 10.05], [-0.0, 1.26, 10.47], [-8.11, 4.58, 12.19], [0.0, 0.91, 12.64], [-8.11, 3.44, 12.64], [-8.11, 2.3, 13.09], [-6.49, 0.56, 14.79], [-8.11, 1.95, 15.25], [-6.49, 4.48, 15.25], [-9.73, 3.34, 15.7], [-8.11, 1.59, 17.4], [0.0, 2.99, 17.86], [-8.11, 0.46, 17.86], [-8.11, 4.38, 18.31], [-6.48, 2.62, 20.04], [-8.1, 4.0, 20.52], [-9.7, 1.46, 20.48], [-9.69, 0.32, 20.94], [-8.08, 3.54, 22.71], [-0.09, 4.99, 23.15], [-8.15, 2.42, 23.18], [-8.22, 1.29, 23.69], [-0.68, 2.53, 46.7], [-3.0, 0.54, 46.7], [-9.14, 4.07, 46.09], [-1.84, 1.54, 45.65], [-0.74, 5.07, 45.08], [-2.94, 3.07, 45.07], [-2.91, 0.56, 43.93], [-0.76, 2.53, 43.93], [-1.83, 4.07, 43.42], [-4.27, 1.54, 42.74], [-3.11, 3.26, 42.31], [-0.55, 4.89, 42.31], [-0.55, 2.34, 41.05], [-3.12, 0.74, 41.05], [-9.13, 4.07, 40.66], [-1.83, 1.54, 39.92], [-0.77, 5.02, 39.46], [-2.9, 3.13, 39.45], [-2.89, 0.6, 38.28], [-0.77, 2.49, 38.28], [-1.83, 4.07, 37.81], [-4.27, 1.54, 37.07], [-3.12, 3.27, 36.68], [-0.54, 4.87, 36.68], [-0.55, 2.34, 35.39], [-3.12, 0.74, 35.39], [-9.13, 4.07, 35.0], [-1.83, 1.54, 34.26], [-0.77, 5.02, 33.8], [-2.9, 3.13, 33.79], [-2.89, 0.6, 32.62], [-0.77, 2.49, 32.62], [-1.83, 4.07, 32.15], [-4.27, 1.54, 31.41], [-3.12, 3.27, 31.02], [-0.54, 4.87, 31.02], [-0.55, 2.33, 29.7], [-3.1, 0.74, 29.69], [-9.16, 4.09, 29.35], [-1.83, 1.54, 28.56], [-0.78, 5.01, 28.09], [-2.88, 3.14, 28.12], [-2.91, 0.62, 26.83], [-0.78, 2.45, 26.87], [-1.84, 4.06, 26.4], [-4.33, 1.55, 25.78], [-3.12, 3.25, 25.37], [-0.57, 4.85, 25.25], [-5.55, 2.53, 46.7], [-7.87, 0.54, 46.7], [-4.27, 4.07, 46.09], [-6.71, 1.54, 45.65], [-5.6, 5.07, 45.08], [-7.8, 3.07, 45.07], [-7.77, 0.56, 43.93], [-5.62, 2.53, 43.93], [-6.7, 4.07, 43.42], [-9.13, 1.54, 42.74], [-7.97, 3.26, 42.31], [-5.42, 4.89, 42.31], [-5.41, 2.34, 41.05], [-7.98, 0.74, 41.05], [-4.27, 4.07, 40.66], [-6.7, 1.54, 39.92], [-5.64, 5.02, 39.46], [-7.76, 3.13, 39.45], [-7.76, 0.6, 38.28], [-5.63, 2.49, 38.28], [-6.7, 4.07, 37.81], [-9.13, 1.54, 37.07], [-7.98, 3.27, 36.68], [-5.41, 4.87, 36.68], [-5.41, 2.34, 35.39], [-7.98, 0.74, 35.39], [-4.27, 4.07, 35.0], [-6.7, 1.54, 34.26], [-5.64, 5.02, 33.8], [-7.76, 3.13, 33.79], [-7.76, 0.6, 32.62], [-5.63, 2.49, 32.62], [-6.7, 4.07, 32.15], [-9.13, 1.54, 31.41], [-7.98, 3.27, 31.02], [-5.41, 4.87, 31.02], [-5.39, 2.34, 29.75], [-7.96, 0.72, 29.78], [-4.25, 4.07, 29.34], [-6.7, 1.53, 28.66], [-5.61, 5.03, 28.14], [-7.73, 3.13, 28.26], [-7.82, 0.62, 27.05], [-5.63, 2.47, 26.95], [-6.75, 4.06, 26.56], [-9.1, 1.47, 25.83], [-8.02, 3.23, 25.59], [-5.73, 4.96, 25.27]], "largest_force_eV_per_A": 0.066}, "run_times": ["structure search with the learned potential PET-MAD and D3 (180 atoms): 324 s on 16 vCPUs (AMD EPYC).", "r²SCAN+rVV10 potentials and edges of a bulk crystal in our DFT code, 2 runs (4 to 12 atoms): 4 to 5 s each on 16 vCPUs (AMD EPYC).", "HSE06 band edges of a bulk crystal in our DFT code, 2 runs (4 to 12 atoms): 6 to 7 s each on 16 vCPUs (AMD EPYC).", "r²SCAN+rVV10 relaxation of a slab in our DFT code, 3 runs (84 to 180 atoms): 42 to 215 s each on 16 vCPUs (AMD EPYC).", "r²SCAN+rVV10 single point of a slab in our DFT code, 3 runs (84 to 180 atoms): 23 to 117 s each on 16 vCPUs (AMD EPYC, Intel Xeon)."]}